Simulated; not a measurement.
{"material": "Cmcm Ta₃N₅(110) on P6₃mc GaN(11-20)", "family": "junctions of semiconductors and insulators", "design": {"substrate": "GaN", "film": "Ta3N5", "fit": 1}, "method": "One abrupt interface between two stoichiometric slabs in vacuum, at 0 K, with the film strained to the substrate. Indices are on the axes of each space group's standard setting. Each crystal was relaxed beforehand in r²SCAN+rVV10 in VASP. The learned potential PET-MAD ranked its faces and endings, and with D3 chose the arrangement, and but for magnetic metals and some other magnets set the film's thinning and inner displacements and each slab's far face, which DFT holds as they are. r²SCAN+rVV10 in our DFT code (PAW, 480 eV, dipole correction) relaxed up to 6 Å on each side of the interface, and the same atoms of each slab alone, for up to three pairs of endings. The values are those of the pair with the highest work of separation less the cost of its two cuts, which is the potential's less what the bare slabs gain in DFT. Band edges are those of the unstrained bulk crystals in HSE06, plus any spin–orbit shift from r²SCAN in VASP, lined up by the atoms' potentials in each slab's middle, and followed to the interface along any field there.", "check_against_measurements": {"summary": "The valence offsets were compared with published measurements on 103 pairs, whatever face was measured, and the conduction offsets on 40, many of them derived from measured gaps. They were 0.91 and 0.93 eV off (root mean square). Half of the valence offsets were within 0.38 eV, but 19 missed by over 1 eV, and the worst by 3.9 eV. Sorted afterwards, those with a face that is said to be made neutral by a partly filled plane, or with a warning of a field, did no better than predicting no change, and those with a gap of over 6 eV were about 1.2 eV off. The work and the dipole are unchecked. About a fifth of the library was added after this comparison: most of its magnets, ordered alloys and semimetals, every crystal of over 24 atoms, and those with Pr, Nd or a noble gas.", "properties": {"valence offset": {"bar": "missed, with a mean error in a change of 0.92 eV, against a bar of 0.35 and 1.76 for predicting no change", "least_change_taken_as_resolved": "0.95 eV"}, "conduction offset": {"bar": "missed, with a mean error in a change of 0.70 eV, against a bar of 0.35 and 1.42 for predicting no change", "least_change_taken_as_resolved": "0.95 eV"}}}, "known_limit": "Our DFT code often warns that a k-mesh, which is shifted off Γ, lacks the crystal's symmetry. For 107 bulk crystals with that warning, the HSE06 gaps were within 0.1 eV of VASP's. Its effect on the slabs is untested.", "warnings": ["Nothing tests how far the two crystals would react in time, or whether this interface could be grown. Other faces, endings or oxygen contents can give very different values."], "substrate": {"formula": "GaN", "space_group": "P6_3mc", "lattice_lengths_A": [3.182, 3.182, 5.183], "face": "(11-20)", "cells_in_the_ending": 1, "outer_planes_before_relaxing": "Ga₂N₂, Ga₂N₂ at 1.6 Å", "on_the_relaxed_bare_face": "each element's outermost atom lies at a depth of 0.0 Å for N and 0.2 Å for Ga", "hse06_gap_eV": 3.2, "r2scan_rvv10_gap_without_spin_orbit_coupling_eV": 2.32, "spin_orbit_coupling_included": true, "bare_ionisation_energy_eV": 6.62, "bare_electron_affinity_eV": 3.43}, "film": {"formula": "Ta3N5", "space_group": "Cmcm", "lattice_lengths_A": [3.874, 10.24, 10.272], "face": "(110)", "cells_in_the_ending": 1, "outer_planes_before_relaxing": "N₃, Ta₃ at 0.6 Å, N₂ at 0.9 Å, N₂ at 1.3 Å", "on_the_relaxed_bare_face": "each element's outermost atom lies at a depth of 0.0 Å for N and 0.5 Å for Ta", "note": "The lattice lengths are the unstrained crystal's, and the bare levels the strained film's.", "hse06_gap_eV": 2.24, "r2scan_rvv10_gap_without_spin_orbit_coupling_eV": 1.58, "spin_orbit_coupling_included": true, "bare_ionisation_energy_eV": 6.26, "bare_electron_affinity_eV": 4.02}, "fit": "1 cell of Ta₃N₅(110) on 2 of GaN(11-20), with [1-10] along [1-100], in 57.1 Å² and 208 atoms; the film is strained by +0.9% and +0.7% in the plane and −0.5% along its normal", "values": {"valence_offset_eV": -0.14, "conduction_offset_eV": -1.1, "work_of_separation_J_per_m2": 1.66, "shortest_distance_across_A": 1.93, "interface_dipole_eV": -0.5, "alignment": "between types I and II, as the two valence edges are nearly level"}, "standard_errors": {}, "definitions": {"valence_offset_eV": "The film's valence edge less the substrate's.", "conduction_offset_eV": "The film's conduction edge less the substrate's.", "work_of_separation_J_per_m2": "The energy to part the interface into two relaxed slabs, with the film still strained.", "shortest_distance_across_A": "The shortest distance between an atom of the substrate and one of the film.", "interface_dipole_eV": "How far joining raises the film's levels against the substrate's, from where a common vacuum level puts them."}, "search": ["the learned potential PET-MAD, with D3's dispersion, relaxed 32 placings, and has a work of separation of 1.71 J/m² for this one", "GaN ends, before relaxing and in one cell of its face, in Ga₂N₂, Ga₂N₂ at 1.6 Å", "Ta₃N₅ ends, before relaxing and in one cell of its face, in N₃, Ta₃ at 0.6 Å, N₂ at 0.9 Å, N₂ at 1.3 Å"], "other_endings": [], "bonding": "shortest distance across 1.93 Å (N–Ga, the film's atom first); contacts within 1.17 times their covalent radii and 0.7 Å of both atoms' shortest: N–Ga 7.0 per nm² at 1.93–2.14 Å, Ta–N 5.3 per nm² at 2.17–2.32 Å", "structure": {"cell_A": [[0.0, 5.512, 0.0], [-10.366, 0.0, 0.0], [0.0, 0.0, 56.0]], "symbols": "Ga Ga N N Ga Ga N N Ga Ga N N Ga Ga N N Ga Ga N N Ga Ga N N Ga Ga N N Ga Ga N N Ga Ga N N Ga Ga N N Ga Ga N N Ga Ga N N Ga Ga N N Ga Ga N N Ga Ga N N Ga Ga N N Ga Ga N N Ga Ga N N Ga Ga N N Ga Ga N N Ga Ga N N Ga Ga N N Ga Ga N N Ga Ga N N N N N Ta Ta Ta N N N N Ta Ta Ta N N N N N N Ta Ta Ta N N N N Ta Ta Ta N N N N N N Ta Ta Ta N N N N Ta Ta Ta N N N N N N Ta Ta Ta N N N N Ta Ta Ta N N N N N N Ta Ta Ta N N N N Ta Ta Ta N N N N N N Ta Ta Ta N N N N Ta Ta Ta N N N N N N Ta Ta Ta N N N N Ta Ta Ta N N N", "substrate_atoms": 96, "positions_from_the_learned_potential_A": [[-0.13, 0.73, 6.9], [-2.72, 4.78, 6.89], [-1.93, 0.93, 6.67], [-4.52, 4.57, 6.67], [-0.0, 3.65, 8.22], [-2.59, 1.86, 8.22], [-1.95, 3.68, 8.25], [-4.54, 1.84, 8.25], [-0.01, 0.91, 9.87], [-2.6, 4.6, 9.87], [-1.96, 0.93, 9.84], [-4.55, 4.58, 9.84], [-0.0, 3.67, 11.44], [-2.59, 1.84, 11.44], [-1.95, 3.67, 11.44], [-4.54, 1.84, 11.44], [-0.0, 0.92, 13.03], [-2.59, 4.59, 13.03], [-1.95, 0.92, 13.03], [-4.54, 4.59, 13.03], [-0.0, 3.67, 14.62], [-2.59, 1.84, 14.62], [-1.95, 3.67, 14.62], [-4.54, 1.84, 14.62], [-0.0, 0.92, 16.21], [-2.59, 4.59, 16.21], [-1.95, 0.92, 16.21], [-4.54, 4.59, 16.21], [-0.0, 3.67, 17.8], [-2.59, 1.84, 17.8], [-1.95, 3.67, 17.8], [-4.54, 1.84, 17.8], [-10.37, 0.91, 19.4], [-2.59, 4.6, 19.38], [-1.95, 0.92, 19.38], [-4.54, 4.61, 19.36], [-10.34, 3.64, 21.02], [-2.6, 1.85, 20.95], [-1.92, 3.67, 20.95], [-4.55, 1.87, 20.95], [-10.36, 0.85, 22.59], [-2.6, 4.62, 22.49], [-1.93, 0.91, 22.51], [-4.53, 4.67, 22.44], [-0.23, 3.4, 24.19], [-2.61, 1.82, 24.08], [-2.12, 3.72, 24.1], [-4.47, 1.89, 24.1], [-5.31, 0.73, 6.9], [-7.9, 4.78, 6.89], [-7.12, 0.93, 6.67], [-9.71, 4.57, 6.67], [-5.18, 3.65, 8.22], [-7.77, 1.86, 8.22], [-7.13, 3.68, 8.25], [-9.72, 1.84, 8.25], [-5.19, 0.91, 9.87], [-7.78, 4.6, 9.87], [-7.14, 0.93, 9.84], [-9.73, 4.58, 9.84], [-5.18, 3.67, 11.44], [-7.77, 1.84, 11.44], [-7.14, 3.67, 11.44], [-9.73, 1.84, 11.44], [-5.18, 0.92, 13.03], [-7.77, 4.59, 13.03], [-7.14, 0.92, 13.03], [-9.73, 4.59, 13.03], [-5.18, 3.67, 14.62], [-7.77, 1.84, 14.62], [-7.14, 3.67, 14.62], [-9.73, 1.84, 14.62], [-5.18, 0.92, 16.21], [-7.77, 4.59, 16.21], [-7.14, 0.92, 16.21], [-9.73, 4.59, 16.21], [-5.18, 3.67, 17.8], [-7.77, 1.84, 17.8], [-7.14, 3.67, 17.8], [-9.73, 1.84, 17.8], [-5.18, 0.92, 19.39], [-7.78, 4.6, 19.4], [-7.14, 0.92, 19.38], [-9.73, 4.58, 19.42], [-5.2, 3.69, 20.94], [-7.76, 1.84, 20.97], [-7.16, 3.69, 21.0], [-9.72, 1.79, 21.0], [-5.16, 0.97, 22.6], [-7.74, 4.62, 22.64], [-7.12, 0.94, 22.55], [-9.72, 4.51, 22.74], [-5.01, 3.65, 23.98], [-7.75, 1.97, 24.05], [-6.95, 3.74, 24.16], [-9.69, 1.72, 24.16], [-2.77, 3.48, 49.33], [-6.4, 3.48, 49.33], [-9.77, 4.18, 49.03], [-4.59, 4.32, 48.79], [-7.82, 4.82, 48.62], [-1.36, 4.82, 48.62], [-3.27, 0.37, 48.48], [-5.91, 0.37, 48.49], [-0.78, 1.27, 48.16], [-8.39, 1.26, 48.16], [-6.56, 2.03, 47.87], [-2.62, 2.03, 47.88], [-9.77, 2.61, 47.61], [-4.59, 3.12, 47.32], [-1.24, 3.81, 47.07], [-7.94, 3.8, 47.07], [-2.77, 1.88, 45.77], [-6.4, 1.88, 45.77], [-9.77, 2.53, 45.52], [-4.59, 2.92, 45.3], [-7.79, 3.53, 45.08], [-1.38, 3.53, 45.08], [-3.23, 4.37, 44.73], [-5.94, 4.37, 44.74], [-0.76, 5.28, 44.47], [-8.4, 5.27, 44.46], [-6.56, 0.6, 44.16], [-2.62, 0.6, 44.17], [-9.78, 1.22, 43.94], [-4.59, 1.6, 43.79], [-1.22, 2.28, 43.53], [-7.96, 2.28, 43.54], [-2.76, 0.49, 42.15], [-6.4, 0.48, 42.15], [-9.77, 1.17, 41.89], [-4.59, 1.55, 41.74], [-7.8, 2.16, 41.52], [-1.38, 2.16, 41.51], [-3.23, 3.0, 41.21], [-5.95, 3.0, 41.22], [-0.76, 3.9, 40.87], [-8.4, 3.89, 40.85], [-6.56, 4.73, 40.56], [-2.62, 4.74, 40.56], [-9.78, 5.35, 40.34], [-4.59, 0.22, 40.19], [-1.22, 0.9, 39.93], [-7.96, 0.9, 39.93], [-2.76, 4.62, 38.54], [-6.4, 4.61, 38.54], [-9.77, 5.3, 38.29], [-4.59, 0.17, 38.14], [-7.8, 0.78, 37.91], [-1.38, 0.78, 37.91], [-3.23, 1.62, 37.61], [-5.95, 1.62, 37.62], [-0.76, 2.52, 37.27], [-8.4, 2.51, 37.25], [-6.56, 3.35, 36.96], [-2.62, 3.36, 36.96], [-9.78, 3.97, 36.73], [-4.59, 4.35, 36.58], [-1.22, 5.03, 36.33], [-7.96, 5.03, 36.33], [-2.76, 3.24, 34.94], [-6.4, 3.23, 34.94], [-9.77, 3.92, 34.68], [-4.59, 4.3, 34.54], [-7.8, 4.92, 34.31], [-1.38, 4.91, 34.31], [-3.23, 0.24, 34.0], [-5.95, 0.24, 34.01], [-0.76, 1.14, 33.66], [-8.4, 1.13, 33.65], [-6.56, 1.97, 33.35], [-2.62, 1.97, 33.36], [-9.78, 2.59, 33.13], [-4.59, 2.97, 32.98], [-1.22, 3.65, 32.72], [-7.96, 3.65, 32.73], [-2.76, 1.86, 31.34], [-6.4, 1.85, 31.34], [-9.77, 2.54, 31.08], [-4.59, 2.92, 30.93], [-7.8, 3.54, 30.71], [-1.38, 3.53, 30.7], [-3.22, 4.38, 30.43], [-5.96, 4.37, 30.45], [-0.76, 5.27, 30.06], [-8.41, 5.26, 30.05], [-6.57, 0.56, 29.73], [-2.61, 0.57, 29.71], [-9.79, 1.22, 29.57], [-4.57, 1.66, 29.35], [-1.21, 2.27, 29.11], [-7.97, 2.24, 29.15], [-2.87, 0.33, 27.74], [-6.26, 0.33, 27.78], [-9.81, 1.11, 27.48], [-4.59, 1.51, 27.41], [-7.79, 2.28, 27.15], [-1.36, 2.24, 27.05], [-3.16, 2.94, 26.91], [-5.98, 2.93, 26.92], [-0.62, 3.87, 26.25], [-8.46, 3.96, 26.56], [-6.56, 4.72, 26.1], [-2.72, 4.71, 26.04], [-9.75, 0.13, 25.89], [-4.6, 4.99, 25.56], [-1.46, 0.87, 25.53], [-7.78, 0.85, 25.63]], "relaxed_positions_A": [[-0.13, 0.73, 6.9], [-2.72, 4.78, 6.89], [-1.93, 0.93, 6.67], [-4.52, 4.57, 6.67], [-0.0, 3.65, 8.22], [-2.59, 1.86, 8.22], [-1.95, 3.68, 8.25], [-4.54, 1.84, 8.25], [-0.01, 0.91, 9.87], [-2.6, 4.6, 9.87], [-1.96, 0.93, 9.84], [-4.55, 4.58, 9.84], [-0.0, 3.67, 11.44], [-2.59, 1.84, 11.44], [-1.95, 3.67, 11.44], [-4.54, 1.84, 11.44], [-0.0, 0.92, 13.03], [-2.59, 4.59, 13.03], [-1.95, 0.92, 13.03], [-4.54, 4.59, 13.03], [-0.0, 3.67, 14.62], [-2.59, 1.84, 14.62], [-1.95, 3.67, 14.62], [-4.54, 1.84, 14.62], [-0.0, 0.92, 16.21], [-2.59, 4.59, 16.21], [-1.95, 0.92, 16.21], [-4.54, 4.59, 16.21], [-0.0, 3.67, 17.8], [-2.59, 1.84, 17.8], [-1.95, 3.67, 17.8], [-4.54, 1.84, 17.8], [-10.37, 0.91, 19.4], [-2.58, 4.6, 19.38], [-1.95, 0.92, 19.38], [-4.54, 4.61, 19.36], [-10.35, 3.63, 21.03], [-2.6, 1.85, 20.95], [-1.92, 3.67, 20.95], [-4.55, 1.87, 20.95], [-10.37, 0.84, 22.58], [-2.61, 4.62, 22.49], [-1.93, 0.91, 22.51], [-4.53, 4.67, 22.44], [-0.23, 3.39, 24.2], [-2.61, 1.81, 24.09], [-2.13, 3.72, 24.11], [-4.49, 1.87, 24.13], [-5.31, 0.73, 6.9], [-7.9, 4.78, 6.89], [-7.12, 0.93, 6.67], [-9.71, 4.57, 6.67], [-5.18, 3.65, 8.22], [-7.77, 1.86, 8.22], [-7.13, 3.68, 8.25], [-9.72, 1.84, 8.25], [-5.19, 0.91, 9.87], [-7.78, 4.6, 9.87], [-7.14, 0.93, 9.84], [-9.73, 4.58, 9.84], [-5.18, 3.67, 11.44], [-7.77, 1.84, 11.44], [-7.14, 3.67, 11.44], [-9.73, 1.84, 11.44], [-5.18, 0.92, 13.03], [-7.77, 4.59, 13.03], [-7.14, 0.92, 13.03], [-9.73, 4.59, 13.03], [-5.18, 3.67, 14.62], [-7.77, 1.84, 14.62], [-7.14, 3.67, 14.62], [-9.73, 1.84, 14.62], [-5.18, 0.92, 16.21], [-7.77, 4.59, 16.21], [-7.14, 0.92, 16.21], [-9.73, 4.59, 16.21], [-5.18, 3.67, 17.8], [-7.77, 1.84, 17.8], [-7.14, 3.67, 17.8], [-9.73, 1.84, 17.8], [-5.18, 0.92, 19.39], [-7.78, 4.6, 19.4], [-7.13, 0.92, 19.38], [-9.73, 4.58, 19.43], [-5.2, 3.69, 20.93], [-7.76, 1.84, 20.97], [-7.16, 3.69, 21.0], [-9.71, 1.79, 21.0], [-5.15, 0.97, 22.6], [-7.74, 4.62, 22.63], [-7.12, 0.95, 22.55], [-9.72, 4.49, 22.76], [-5.01, 3.65, 23.99], [-7.77, 1.96, 24.05], [-6.96, 3.74, 24.17], [-9.7, 1.7, 24.17], [-2.78, 3.48, 49.35], [-6.41, 3.47, 49.34], [-9.78, 4.18, 49.04], [-4.6, 4.31, 48.8], [-7.83, 4.81, 48.63], [-1.36, 4.81, 48.64], [-3.27, 0.37, 48.5], [-5.91, 0.36, 48.5], [-0.78, 1.26, 48.18], [-8.4, 1.25, 48.17], [-6.56, 2.02, 47.89], [-2.62, 2.02, 47.89], [-9.78, 2.6, 47.63], [-4.6, 3.12, 47.34], [-1.24, 3.8, 47.08], [-7.94, 3.79, 47.08], [-2.77, 1.88, 45.78], [-6.41, 1.87, 45.78], [-9.78, 2.53, 45.53], [-4.59, 2.92, 45.32], [-7.79, 3.53, 45.09], [-1.39, 3.53, 45.09], [-3.23, 4.36, 44.75], [-5.95, 4.36, 44.75], [-0.77, 5.27, 44.48], [-8.41, 5.27, 44.47], [-6.57, 0.59, 44.18], [-2.62, 0.6, 44.18], [-9.78, 1.21, 43.95], [-4.59, 1.59, 43.8], [-1.23, 2.27, 43.54], [-7.96, 2.27, 43.55], [-2.77, 0.48, 42.16], [-6.41, 0.47, 42.16], [-9.78, 1.16, 41.9], [-4.59, 1.54, 41.76], [-7.81, 2.16, 41.53], [-1.38, 2.15, 41.53], [-3.23, 2.99, 41.22], [-5.96, 2.99, 41.23], [-0.77, 3.89, 40.88], [-8.41, 3.89, 40.87], [-6.57, 4.72, 40.57], [-2.62, 4.73, 40.58], [-9.78, 5.34, 40.35], [-4.59, 0.21, 40.2], [-1.23, 0.89, 39.94], [-7.96, 0.89, 39.94], [-2.77, 4.61, 38.56], [-6.41, 4.6, 38.56], [-9.78, 5.29, 38.3], [-4.59, 0.16, 38.15], [-7.81, 0.78, 37.93], [-1.38, 0.77, 37.92], [-3.23, 1.61, 37.62], [-5.96, 1.61, 37.63], [-0.77, 2.51, 37.28], [-8.41, 2.51, 37.26], [-6.57, 3.34, 36.97], [-2.62, 3.35, 36.97], [-9.78, 3.96, 36.75], [-4.59, 4.34, 36.6], [-1.23, 5.03, 36.34], [-7.96, 5.03, 36.34], [-2.77, 3.23, 34.95], [-6.41, 3.22, 34.95], [-9.78, 3.91, 34.7], [-4.59, 4.29, 34.55], [-7.81, 4.91, 34.32], [-1.38, 4.91, 34.32], [-3.23, 0.23, 34.02], [-5.96, 0.23, 34.03], [-0.77, 1.13, 33.67], [-8.41, 1.13, 33.66], [-6.57, 1.96, 33.37], [-2.62, 1.97, 33.37], [-9.78, 2.58, 33.14], [-4.59, 2.96, 32.99], [-1.23, 3.65, 32.73], [-7.96, 3.65, 32.74], [-2.77, 1.85, 31.35], [-6.41, 1.84, 31.35], [-9.78, 2.53, 31.09], [-4.59, 2.91, 30.94], [-7.81, 3.53, 30.72], [-1.38, 3.53, 30.72], [-3.22, 4.37, 30.42], [-5.96, 4.36, 30.44], [-0.77, 5.26, 30.06], [-8.42, 5.25, 30.05], [-6.59, 0.56, 29.75], [-2.6, 0.57, 29.72], [-9.79, 1.21, 29.57], [-4.58, 1.64, 29.38], [-1.21, 2.26, 29.12], [-7.98, 2.23, 29.17], [-2.87, 0.38, 27.73], [-6.29, 0.38, 27.77], [-9.81, 1.13, 27.49], [-4.6, 1.52, 27.46], [-7.75, 2.26, 27.17], [-1.4, 2.25, 27.08], [-3.19, 2.99, 26.96], [-5.96, 2.98, 26.97], [-0.61, 3.87, 26.26], [-8.46, 3.94, 26.55], [-6.61, 4.7, 26.09], [-2.74, 4.7, 26.02], [-9.78, 0.16, 25.9], [-4.61, 4.94, 25.54], [-1.47, 0.89, 25.54], [-7.78, 0.87, 25.65]], "largest_force_eV_per_A": 0.058}, "run_times": ["structure search with the learned potential PET-MAD and D3 (208 atoms): 434 s on 16 vCPUs (Intel Xeon).", "r²SCAN+rVV10 potentials and edges of a bulk crystal in our DFT code, 2 runs (4 to 16 atoms): 6 s each on 16 vCPUs (AMD EPYC, Intel Xeon).", "HSE06 band edges of a bulk crystal in our DFT code, 2 runs (4 to 16 atoms): 9 to 13 s each on 16 vCPUs (AMD EPYC, Intel Xeon).", "r²SCAN+rVV10 relaxation of a slab in our DFT code, 3 runs (96 to 208 atoms): 106 to 510 s each on 16 vCPUs (AMD EPYC).", "r²SCAN+rVV10 single point of a slab in our DFT code, 3 runs (96 to 208 atoms): 42 to 355 s each on 16 vCPUs (AMD EPYC, Intel Xeon)."]}